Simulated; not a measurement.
{"formula": "VMn5Si2", "space_group": "R-3m", "property": "magnetocrystalline anisotropy and orbital moments", "method": {"name": "r²SCAN with spin–orbit coupling, in the projected form, by second variation, summed by tetrahedra", "program": "dft", "known_error": "On 20 ferromagnetic metals in our tests, given their measured structures and orders, it had the measured easy direction for 16 and the anisotropy constant within a factor of two for 10, but another order can reverse its sign. r²SCAN has no unique form for spins that can tilt. On 60 random magnets with small cells, in the DFT code but with smearing, older PAW data and coarser k-meshes, the spin–orbit part in its multicollinear form, which we trust less, differed from the projected form's by a median of 21%, and had the other sign for 6. In the projected form, second variation came within 10% of self-consistent runs for 56 of the 58 of those that had both."}, "notes": ["The anisotropy is for 0 K, and includes the dipolar energy. We haven't tested the orbital moments against measurements.", "The remaining notes are on the crystal's structure and ground state.", "r²SCAN can give a metal moments that are too large, or that the real one lacks, and can choose the wrong order.", "r²SCAN's large moments on Mn made several metals' volumes over 5% too large in our tests."], "structure": {"cell": {"a": 3.983, "c": 19.523}, "sites": [["V", "3a", 0, 0, 0], ["Mn", "3b", 0, 0, 0.5], ["Mn", "6c", 0, 0, 0.126], ["Mn", "6c", 0, 0, 0.376], ["Si", "6c", 0, 0, 0.2517]], "relaxed_in": "r²SCAN", "starting_structure": "a guess, made by putting other elements into another crystal's structure, and relaxing or resizing it with learned potentials"}, "values": {"anisotropy_constant_MJ_per_m3": -0.049, "anisotropy_energy_meV_per_magnetic_atom": -0.0045, "easy_plane_at_right_angles_to": "c", "direction_is_clear_of_the_k_point_error": true, "orbital_moments_μB": {"spins along c": {"V": -0.006, "Mn1": 0.007, "Mn2": 0.019, "Mn3": 0.014}, "spins along a": {"V": -0.008, "Mn1": 0.009, "Mn2": 0.021, "Mn3": 0.014}}}, "ground_state": {"method": "r²SCAN", "program": "dft", "energy_above_hull_meV_per_atom": 27, "magnetic_order": "ferrimagnetic"}, "notes_on_the_results": {"notes": ["In the calculated order, spins are opposed in all of the Mn1–Mn3 pairs at 2.42 Å and in all of the Mn1–Mn2 pairs at 2.43 Å. An element's sites are numbered as they come in the structure. The real crystal's pattern can be another.", "Spin–orbit coupling is added to the collinear state by second variation. In r²SCAN the spin moments within atomic spheres are V 0.59, Mn1 3.03, Mn2 −1.23, Mn3 −0.68, Si 0.05 μB. The magnetic atoms are taken to be those of V, Mn1, Mn2 and Mn3.", "The spins lie in the plane at right angles to c. Along c they cost 0.0045 meV per magnetic atom more, so K = −0.049 MJ/m³, to within about 0.007 from the k-points and how they are summed.", "In meV per magnetic atom, the energy along a less that along c is made of −0.0064 from spin–orbit coupling in second variation with smearing, −0.0004 from removing the smearing and +0.0023 from the dipolar fields between the atoms (without a sample's shape). Half the change in each element's spin–orbit energy is V +0.0011, Mn −0.0074, Si −0.0002. That splits what two elements cause together equally between them, and would add up to the first part if second order were exact.", "Orbital moments are means over a site's atoms, projected on orthogonalised (Löwdin) atomic orbitals, in second variation, and positive where parallel to the atom's spin.", "The dipolar part is summed over the spin density of the run without spin–orbit coupling. It leaves out each atom's field on itself, taking an atom to be all the points that lie nearest to it. With touching spheres as the atoms, it would be +0.0022 meV per magnetic atom, in place of +0.0023.", "In its projected form, r²SCAN sees the spin density only along the direction that is being tested, so a tilt of the spins away from that direction has no exchange field.", "The finest k-mesh has 4,000 points. The directions' energies are summed on it by tetrahedra, which have no smearing but converge more slowly with the k-mesh. The density, the spin and orbital moments and the elements' shares have a Gaussian smearing of 0.1 eV. The PAW data and the cutoff, of 528 eV, are the defaults of the DFT code."]}, "run_times": {"this_property": ["r²SCAN single point (8 atoms, 500 k-points, spin-polarised): 32 s on 4 vCPUs (Intel Xeon).", "NumPy and SciPy, dipolar sum over the spin density: 6 s on 4 vCPUs (Intel Xeon).", "r²SCAN single point with force-theorem magnetic anisotropy, continued from the converged state (8 atoms, 500 k-points, 4,000-point k-mesh for the non-self-consistent bands, spin-polarised): 4.2 min on 4 vCPUs (Intel Xeon).", "Together these used 19 vCPU-minutes."]}}